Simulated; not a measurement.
{"series": "Local modes of C_Si–F_C in 4H-SiC, by charge", "what_changes": "the charge", "about": "These values are gathered from the members' own records, and the series may have further members that aren't given here. A pair of members is compared in the methods that have both. The methods disagree on it if two put it in opposite orders, each by more than any stated margin, and it's otherwise too close to tell if one is within that margin. Signs are counted likewise. A percentage is null where the mean size is within the margin. Agreement between methods doesn't show that they're right.", "quantities": [{"quantity": "the harmonic wavenumber of the highest local vibrational mode of the defect's light atoms and their neighbours, in cm⁻¹", "methods_and_checks": ["Plane-wave PAW DFT in VASP, by finite displacements, in cells of 64 to 224 sites. Each method relaxes the defect itself, on one fixed lattice. A mode counts as local only outside the host's phonon bands, so a defect with none may still vibrate faster than one whose mode lies in a gap between them. Another method's value is for the mode that is highest in r²SCAN, though it may not be that method's own highest. It's r²SCAN's value times their ratio, which may be from a smaller cell or fewer k-points. A small v is a vacancy. For modes of heavier atoms, r²SCAN passed a check against 45 measured lines in semiconductors, with none in an oxide. It found no mode for one. Its harmonic values of the rest were 2.0% off on average and 9% at worst, and its changes between defects in one host were 8% off, with the right sign in 269 of the 270 that were over 3%. HSE06 was about 2% off, and PBEsol and RPBE 3 to 4% too low."], "members": [{"member": "-1", "note": "In r²SCAN it lies in the gap between the host's phonon bands, from 627 to 740 cm⁻¹. It's mostly a motion of the atoms about the light ones.", "r²SCAN": 720.0, "HSE06": 733.0, "RPBE": 726.0}, {"member": "0", "note": "In r²SCAN it lies in the gap between the host's phonon bands, from 627 to 740 cm⁻¹. It's mostly a motion of the atoms about the light ones.", "r²SCAN": 685.0, "HSE06": 692.0, "RPBE": 681.0}, {"member": "+2", "note": "In r²SCAN it lies in the gap between the host's phonon bands, from 627 to 740 cm⁻¹. It's mostly a motion of the atoms about the light ones.", "r²SCAN": 708.0, "HSE06": 712.0, "PBEsol": 706.0, "RPBE": 707.0}, {"member": "+3", "note": "In r²SCAN it lies 7% above the host's phonon bands. The light atom with the largest share is C (54%), which is nearest to C at 1.52 Å and C at 1.52 Å.", "r²SCAN": 1020.0, "HSE06": 1051.0, "PBEsol": 1037.0, "RPBE": 1026.0}], "agreement": {"margin": 10.0, "all methods": {"on_each_member's_sign": {"agree": 4, "disagree": 0}, "on_each_pair's_order": {"agree": 6, "disagree": 0}}, "HSE06 against r²SCAN": {"on_each_member's_sign": {"agree": 4, "disagree": 0}, "on_each_pair's_order": {"agree": 6, "disagree": 0}, "mean_difference": 13.8, "mean_absolute_difference_as_percent_of_the_mean_size": 1.8, "mean_absolute_difference_in_changes_between_members_as_percent_of_their_mean_size": 8.6}, "RPBE against r²SCAN": {"on_each_member's_sign": {"agree": 4, "disagree": 0}, "on_each_pair's_order": {"agree": 6, "disagree": 0}, "mean_difference": 1.75, "mean_absolute_difference_as_percent_of_the_mean_size": 0.5, "mean_absolute_difference_in_changes_between_members_as_percent_of_their_mean_size": 3.6}, "PBEsol against r²SCAN": {"on_each_member's_sign": {"agree": 2, "disagree": 0}, "on_each_pair's_order": {"agree": 1, "disagree": 0}, "mean_difference": 7.5, "mean_absolute_difference_as_percent_of_the_mean_size": 1.1, "mean_absolute_difference_in_changes_between_members_as_percent_of_their_mean_size": 6.1}}}]}